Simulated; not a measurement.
{"capacitor": "A film of polar (Pca2₁) Hf₀.₅Zr₀.₅O₂ (001), 8 cation planes thick, at the polar bulk's lattice, between Ti-ended TiN(111) electrodes, polarised upwards, with one O vacancy between cation planes 1 and 2, on a site that is threefold in the bulk", "model": "It's a periodic stack at 0 K, which starts as one domain with abrupt, coherent interfaces, though the search may move their outermost anions. One slab of the electrode joins the film's top to the next image's bottom, which shorts the capacitor. The cell's area is 79.2 Å², each plane has 6 of the film's cations, and the electrodes are strained onto it. The alloy is one ordered arrangement, with the same composition in every layer, so its gap can differ from a random alloy's. Unless a change is named, the film starts stoichiometric, with each face ending in half of a plane of O, one for each outermost cation. Polarisation is counted from the cubic fluorite's, with every O kept between its two planes of cations.", "method": "Plane-wave PAW DFT in VASP 6.6.1 at 520 eV, with 2 irreducible k-points, Gaussian smearing of 0.15 eV and no spin. For each face the learned potential PET-MAD proposed structures, from a basin-hopping search of the registry and the outermost atoms' places, at one orientation of the electrode. Where it found several low ones, they were ranked by three DFT steps each, in a film of 6 cation planes whose middle was held as in the bulk. The whole stack's atoms and its third cell vector were then relaxed in r²SCAN+rVV10, with PET-MAD proposing the steps. Every other method is a single point on that structure. In that relaxed stack PET-MAD tried 6 anions to take. After three DFT steps its best starts had 0.60 eV, 0.00 eV and 0.23 eV (from the unrelaxed site) over the one that was relaxed in r²SCAN+rVV10, as a neutral cell. The defect repeats every 79 Å² (1.3×10¹⁴ cm⁻²), with its nearest image 5.2 Å away. A defect can trade electrons with the electrodes, and a charged one is then a sheet of charge, which can cost more than a dilute one would. The O goes to O₂ at 0 K, with no zero-point energy or correction of the molecule's binding. Where atoms took each other's sites, the defect is given where it ended. The emptied site is carried with the cation planes beside it. The bands' shifts are those of the electrostatic potential at the cations. A barrier is the distance from the Fermi level to the film's band edge, extrapolated to its outermost cations along the straight line of the electrostatic potential at its middle's atoms, whose slope is the field. In a polar (001) fluorite that line is fitted with a tail from each face, which falls to 31% a plane, so its field is the one that the middle would have without the faces' distortions. r²SCAN+rVV10's edges are those of a crystal that repeats the film's middle, on a Γ-centred mesh and without spin–orbit coupling. A layer's offset is null where it lacks a fifth or more of the bulk's anions.", "known_errors": "These energies have no measured values to be checked against. Faces of nearly the same energy can have very different barriers, and the search can miss a lower one. Between HfO₂, Hf₀.₅Zr₀.₅O₂ and ZrO₂ on one electrode, beyond the usual shift between those films, 30% of the barriers differed by over 0.25 eV (14% of their mean), and the worst by 2.5 eV, which can reverse the change on switching. So such a difference may come from the face that was found, and not from the film or electrode.", "numerical_checks": "The relaxation took 10 DFT points, and left a largest force of 0.016 eV/Å. A single point with spin ended with moments of up to 0.33 µB, on Ti, and an energy 0.138 eV a cell lower.", "the_film's_bulk": {"lattice": "stress-free", "atoms_in_its_cell": 12, "that_cell's_r²SCAN+rVV10_edges_A": [5.245, 5.035, 5.057], "angles_deg": [90.0, 90.0, 90.0], "gaps_eV": {"r²SCAN+rVV10": 4.59, "PBEsol": 4.03, "LDA": 3.97, "RPBE": 4.14, "TASK": 5.33, "HSE06": 5.75}, "the_polar_phase's_r²SCAN+rVV10_polarisation_across_the_film_uC_per_cm2": 54.7, "its_PBEsol_optical_permittivity": 5.22}, "the_electrodes": {"crystal": "rock-salt TiN", "face": "Ti-ended TiN(111)", "r²SCAN+rVV10_bulk_a_b_c_A": [4.222, 4.222, 4.222], "principal_strains_to_fit_the_film_percent": [1.4, 1.2], "atomic_planes": 7, "atoms_in_its_first_plane": {"Ti": 10}}, "energy_to_make_it_eV": {"r²SCAN+rVV10": 6.32, "PBEsol": 5.87, "LDA": 6.4, "RPBE": 5.23, "the_methods_agree_in_sign": "yes", "PBEsol_on_a_finer_k-mesh": 5.89, "r²SCAN+rVV10_with_spin": 6.29}, "without_the_defect": {"outcome": "It stays polar, with 90% of the bulk's polarisation across its middle, though at a face it became distorted.", "r²SCAN+rVV10_barriers_at_the_bottom_and_top_eV": {"for_electrons": [0.93, 0.39], "for_holes": [3.65, 4.19]}, "r²SCAN+rVV10_upward_field_MV_per_cm": -3.1}, "r²SCAN+rVV10_surroundings": {"the_emptied_site": {"height_above_the_bottom_cation_plane_A": 0.78, "its_nearest_atoms_before_A": "Hf 2.00; Hf 2.09; Zr 2.10; O 2.50; O 2.69; O 2.69; O 2.70; O 2.72", "and_after_A": "Hf 1.87; Hf 2.10; Zr 2.12; O 2.41; O 2.59; O 2.66; O 2.68; O 2.77"}, "electrons_that_the_electrode's_own_atoms_gain_at_the_bottom_and_top_by_Bader": [-0.04, -0.01], "cation_planes_from_the_bottom": {"height_A": [0.0, 2.48, 5.02, 7.55, 10.08, 12.62, 15.13, 17.44], "cations'_offset_above_their_layer's_anions_A": [null, 0.25, 0.26, 0.26, 0.26, 0.26, 0.17, null], "that_offset_in_the_bulk_A": [0.29, 0.29, 0.29, 0.29, 0.29, 0.29, 0.29, 0.29], "states_at_the_Fermi_level_per_eV_and_cation": [0.25, 0.03, 0.0038, 0.00047, 0.0012, 0.015, 0.06, 0.33], "cations'_mean_Bader_charge_e": [2.02, 2.62, 2.67, 2.67, 2.67, 2.64, 2.54, 1.96], "that_offset_without_the_defect_A": [null, 0.25, 0.26, 0.26, 0.26, 0.26, 0.18, null], "the_defect's_shift_of_the_bands_against_the_Fermi_level_eV": [0.08, 0.06, 0.06, 0.03, 0.01, 0.0, 0.0, 0.0]}}, "r²SCAN+rVV10_structure": {"formula": "O95Hf24Zr24Ti40N30", "cell_A": [[5.245, 0.0, 0.0], [0.005, 15.105, 0.0], [0.861, -7.641, 29.912]], "only_these_atoms_are_printed": "those within 4.5 Å of the defect", "the_emptied_site_x_y_z_A": [0.88, 6.51, 0.78], "atoms_x_y_z_A": "Ti 0.76 4.51 -2.75; Ti 3.37 5.98 -2.71; Ti 0.76 7.50 -2.63; O 1.51 9.15 -1.39; Zr 2.54 7.51 -0.07; Zr 2.61 2.46 -0.01; Hf 0.03 5.03 0.02; Hf 5.21 9.80 0.03; O 3.59 5.96 0.75; O 1.50 3.94 1.06; O 4.15 3.50 1.07; O 4.13 8.52 1.21; O 1.49 8.79 1.25; Zr 2.85 4.90 2.40; Hf 0.20 2.48 2.43; Hf 0.25 7.53 2.51; Zr 2.85 9.85 2.54; O 1.98 6.54 3.23; O 4.62 5.85 3.23; O 1.23 3.85 3.67; O 3.91 8.50 3.77; O 1.27 8.89 3.78"}, "run_times": ["r²SCAN+rVV10 relaxation of the film's bulk crystal in VASP (12 atoms): 974 s on 32 vCPUs (AMD EPYC).", "r²SCAN+rVV10, PBEsol, LDA, RPBE, TASK band edges of the film's bulk crystal in VASP (12 atoms): 110 s on 32 vCPUs (AMD EPYC).", "HSE06 band edges of the film's bulk crystal in VASP (12 atoms): 2,856 s on 32 vCPUs (AMD EPYC).", "r²SCAN+rVV10 Berry phases and PBEsol optical permittivity of the film's bulk crystal in VASP (12 atoms): 1,084 s on 32 vCPUs (AMD EPYC).", "r²SCAN+rVV10 relaxation of an electrode's bulk crystal in VASP (8 atoms): 752 s on 16 vCPUs (AMD EPYC).", "r²SCAN+rVV10 relaxation and single points of a molecule in VASP (2 atoms): 313 s on 16 vCPUs (AMD EPYC).", "search for an interface's structure with the learned potential PET-MAD, 2 runs (142 atoms): 795 to 835 s each on 32 vCPUs (AMD EPYC).", "first relaxation of a capacitor with the learned potential PET-MAD, 8 runs (178 to 214 atoms): 18 to 47 s each on 8 vCPUs (AMD EPYC, Intel Xeon).", "r²SCAN+rVV10 relaxation of a capacitor in VASP, with steps from PET-MAD, 14 runs (178 to 214 atoms): 3,230 to 9,263 s each on 32 vCPUs (AMD EPYC, Intel Xeon).", "search for a defect's site with the learned potential PET-MAD (214 atoms): 112 s on 32 vCPUs (AMD EPYC).", "r²SCAN+rVV10 single point of a capacitor in VASP, with Bader charges by critic2, 2 runs (213 to 214 atoms): 2,043 to 2,504 s each on 32 vCPUs (AMD EPYC).", "PBEsol, LDA, RPBE single points of a capacitor in VASP, 2 runs (213 to 214 atoms): 2,068 to 2,857 s each on 32 vCPUs (Intel Xeon).", "PBEsol single point of a capacitor in VASP, 2 runs (213 to 214 atoms): 2,486 to 3,536 s each on 32 vCPUs (AMD EPYC).", "r²SCAN+rVV10 single point of a capacitor with spin in VASP, 2 runs (213 to 214 atoms): 5,598 to 5,934 s each on 32 vCPUs (AMD EPYC).", "TASK single point of a capacitor in VASP (214 atoms): 1,863 s on 32 vCPUs (AMD EPYC).", "r²SCAN+rVV10 band edges and Berry phase of a crystal that repeats the film's middle in VASP (12 atoms): 80 s on 32 vCPUs (AMD EPYC)."]}